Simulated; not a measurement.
{"reaction": "Co(acac)2 + CH3CH(CH3)OH → Co(CH3CH(CH3)O)(acac) + Hacac", "what": "Protolysis in the gas: the CH3CH(CH3)O of CH3CH(CH3)OH takes the place of acac on Co, and that leaves with its H.", "abbreviations": {"Hacac": "acetylacetone (enol), C5H8O2", "acac": "acetylacetonate, C5H7O2", "CH3CH(CH3)O": "isopropoxide"}, "about": "One reaction of two uncharged molecules in the gas. The first is a precursor for atomic layer or chemical vapour deposition, a fragment of one or the product of its earlier exchanges, and the other a co-reactant, etchant, by-product or radical that it may meet. Such reactions run where doses overlap, and are only analogues of those on a surface. The reaction was listed by rule, so the same pair may react faster in another way, and its molecules may never have been made. Each is taken as a monomer, though some, such as BH3 and many of Al's, dimerise. Formulas show which atoms are joined, and no multiple bonds.", "method": {"program": "PySCF 2.15.1, in Gaussian basis sets with density fitting. Elements beyond Kr have scalar-relativistic core potentials, and lighter ones no relativity.", "search": "The learned potential OrbMol-v2 searched each molecule's shapes, conformers and spins. It sought the path from random guesses with the bonds half made, and by drawing the free molecules together, and followed each saddle down on both sides. Isomers of one complex are taken to interconvert freely.", "structures": "The lowest few forms of each molecule and the lowest path's saddles were relaxed in ωB97X-D3(BJ), in def2-TZVP with def2-SVP on C and H. So were that path's intermediates, and the reactants' complex and the deepest one where the potential binds them by over 34 kJ/mol, in one whole spin. That functional also gave the harmonic vibrations (by finite differences), the dipoles, the Mayer bond orders and the Hirshfeld charges, whose free atoms are spherical, spin-restricted Hartree–Fock ones.", "energies": "Single points on those structures in def2-TZVPD, with no counterpoise correction. ωB97M-V is the main method, and each molecule has the spin that is lowest in it. Open shells are unrestricted, and so is a singlet saddle, pair's complex or molecule with a partly filled d shell, where ωB97X-D3(BJ) finds that lower. Those states were tested for stability only in that functional, from which the others start. The d⁰ molecules of Cr, Ru and Os were tested too, unless a doubt says otherwise, but are taken as open shells only where all four functionals prefer that by 8 kJ/mol or more, since exact exchange favours it. Other singlet molecules are restricted and untested. r²SCAN has no exact exchange, and usually puts barriers too low. Spin–orbit coupling is left out, but for the levels of free O, OH and halogen atoms, which are from separate first-order PBE0 runs in our DFT code.", "thermal_terms": "Ideal gases at 1 bar, of rigid rotors with unscaled harmonic vibrations, each in one conformer. The entropy of modes under about 100 cm⁻¹ is damped by Grimme's formula. All the methods share these terms.", "rates": "Transition-state theory from the free reactants over each saddle, with Eckart's tunnelling. That is in series with their meeting, as hard spheres 5 Å across, and with the products' parting, by detailed balance with such a meeting (or for a single product, with its falling apart at kT/h). They're forward rates, in the limit of high pressure, with any complex in a steady state. An error of 10 kJ/mol changes one eightfold at 300 °C. The shared entropies' error can be tenfold too, and isn't in the spread."}, "known_errors": ["Against measurements on small molecules, ωB97M-V missed three of our five marks. Its reaction enthalpies are off by 7 kJ/mol on average (8%) in 27 cases with no transition metal, which passed, and by 20 (24%) in 14 with one, which missed. Its 16 rates of abstraction are off threefold on average, which passed. Its 12 other rates are off twentyfold, and their changes between like cases by 106%, which missed. The worst are its only two of transition metals: Ti(NMe2)4 with NH3 is ten million times too slow, for no known reason, and Fe(CO)4 with H2, which changes spin, 20,000 times too fast. Its 20 activation energies are off by 7 kJ/mol (42%), which missed. In that order CCSD(T), which lacks that Ti case, is off by 6%, 16%, elevenfold, eightfold and 21%. Four more cases have no calculated rate. Nearly all the rates are of silanes and germanes, and none is of Mo, W, Ru, Rh or Ir, nor of an exchange between centres, a silylation, an addition to an oxo or a transfer of O.", "In 47 random cases with a rate, most of them small, a separate search from other random starts gave one over ten times higher in 1 (2%), by 300,000 times, and over ten times lower in 2.", "DFT refines only the potential's lowest saddle for a stage, unless that fails. "], "molecules": {"Co(acac)2": {"spin": "quartet", "reacting_bonds": ["Co–O 1.95 Å, order 0.48; summed over that group's 2 donor atoms, 0.97"], "charges_e": ["Co +0.43"], "dipole_D": 0.01, "symmetry_number": 4}, "CH3CH(CH3)OH": {"spin": "singlet", "reacting_bonds": ["H–O 0.96 Å, order 0.98"], "dipole_D": 1.7, "symmetry_number": 1}, "Co(CH3CH(CH3)O)(acac)": {"spin": "quartet", "reacting_bonds": ["Co–O 1.78 Å, order 0.93"], "charges_e": ["Co +0.45"], "dipole_D": 3.91, "symmetry_number": 1}, "Hacac": {"spin": "singlet", "reacting_bonds": ["H–O 1.01 Å, order 0.86"], "dipole_D": 3.23, "symmetry_number": 1}}, "reaction_enthalpy_at_298_K_kJ_mol": {"ωB97M-V": 118.0, "PW6B95-D3(BJ)": 117.2, "PBE0-D3(BJ)": 113.1, "r²SCAN-D4": 106.1, "range": "11.9 kJ/mol, 10% of their mean size", "signs": "agree"}, "of_which_zero_point_kJ_mol": -0.6, "reaction_entropy_at_298_K_J_mol_K": 32.3, "ωB97M-V_reaction_free_energy_at_1_bar_kJ_mol": {"100 °C": 106.2, "200 °C": 103.5, "300 °C": 100.8, "400 °C": 98.3}, "paths": [{"whole_spin": "quartet", "tries": 76, "path": "The lowest found. A lower one may exist.", "stages": [{"no_barrier": "On the potential the free products can fall together into the reactants' complex with no barrier. ωB97X-D3(BJ) single points at 19 places on that approach, from -33 to -152 kJ/mol over those molecules in their lowest spins, show none over 4 kJ/mol, though one between two of them wouldn't show, and that functional and basis tend to bind more than ωB97M-V does."}], "lowest_complexes_found": [{"what": "the reactants' complex", "enthalpy_over_the_free_reactants_at_298_K_kJ_mol": {"ωB97M-V": -36.1, "PW6B95-D3(BJ)": -30.6, "PBE0-D3(BJ)": -26.6, "r²SCAN-D4": -27.9, "range": "9.5 kJ/mol, 31% of their mean size", "signs": "agree"}, "entropy_at_298_K_J_mol_K": -168.6, "parting": ["Co–O 1.97 Å, order 0.48; summed over that group's 2 donor atoms, 0.79", "H–O 0.97 Å, order 0.93"], "forming": ["Co–O 2.14 Å, order 0.30", "H–O 1.95 Å, order 0.04"], "charge_on_the_first_reactants_atoms_e": -0.15, "spin_on_them": 2.96}]}], "rates": {"no_saddle": "The methods enter only by the reaction's free energy, so their agreement says nothing of the rate's error.", "°C": [100, 200, 300, 400], "log10_rate_constant_cm3_per_molecule_and_s": {"ωB97M-V": [-24.4, -20.9, -18.7, -17.1], "PW6B95-D3(BJ)": [-24.3, -20.9, -18.6, -17.0], "PBE0-D3(BJ)": [-23.8, -20.4, -18.2, -16.7], "r²SCAN-D4": [-22.8, -19.6, -17.6, -16.1], "range": [1.6, 1.3, 1.1, 1.0]}, "ωB97M-V_log10_chance_per_collision": [-14.9, -11.5, -9.3, -7.7], "ωB97M-V_limited_at_300_°C_by": "the products' parting, so this is only a ceiling, and the need to line up can make the real rate far lower"}, "run_times": ["search over shapes, conformers and spins, with the learned potential OrbMol-v2, 2 runs (26 to 29 atoms): 114 to 135 s each on 16 vCPUs (AMD EPYC, Intel Xeon).", "ωB97X-D3(BJ) relaxations and vibrations, and single points in four functionals, in PySCF, 2 runs (26 to 29 atoms): 10,210 to 11,269 s each on 16 vCPUs (AMD EPYC, Intel Xeon).", "search over shapes, conformers and spins, with the learned potential OrbMol-v2, 2 runs (12 to 15 atoms): 19 to 67 s each on 4 vCPUs (AMD EPYC).", "ωB97X-D3(BJ) relaxations and vibrations, and single points in four functionals, in PySCF (12 atoms): 201 s on 4 vCPUs (AMD EPYC).", "ωB97X-D3(BJ) relaxations and vibrations, and single points in four functionals, in PySCF (15 atoms): 399 s on 8 vCPUs (AMD EPYC).", "search for a reaction's path, with the learned potential OrbMol-v2 (41 atoms): 2,679 s on 16 vCPUs (AMD EPYC).", "ωB97X-D3(BJ) single points along a path, in PySCF (41 atoms): 16,600 s on 32 vCPUs (AMD EPYC).", "ωB97X-D3(BJ) relaxation of a complex, its vibrations, and single points in four functionals, in PySCF (41 atoms): 25,866 s on 32 vCPUs (AMD EPYC)."]}